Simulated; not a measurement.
{"formula": "Sc3NiIr2", "space_group": "P-3m1", "property": "plasma frequency and Fermi velocity", "method": {"name": "r²SCAN", "program": "The DFT code and BoltzTraP2 26.3.1", "known_error": "In our tests on 28 metals, its plasma frequencies missed the measured ones by 13% in the median and were mostly too high, most of all in the magnets Fe and FeSn, at 1.7 and 2.6 times the measured."}, "notes": ["BoltzTraP2 interpolated the bands from 1117 irreducible k-points. The sums over the Fermi surface are at 300 K, without spin–orbit coupling. The plasma frequency is Drude's, unscreened. All electrons are taken to have one mean free path λ, which isn't calculated. Correlations that make electrons heavier are left out.", "These are the figures of the magnetic order that is given, and can change much with that order."], "caution": "The crystal's structure or ground state is in some doubt; see the notes after the results.", "structure": {"cell": {"a": 4.52, "c": 11.078}, "sites": [["Sc", "2c", 0, 0, 0.2482], ["Sc", "2d", "1/3", "2/3", 0.0827], ["Sc", "2d", "1/3", "2/3", 0.5845], ["Ni", "2d", "1/3", "2/3", 0.8312], ["Ir", "1a", 0, 0, 0], ["Ir", "1b", 0, 0, 0.5], ["Ir", "2d", "1/3", "2/3", 0.3308]], "relaxed_in": "r²SCAN", "starting_structure": "a guess, made by putting other elements into another crystal's structure, and relaxing or resizing it with learned potentials"}, "values": {"plasma_frequency_eV": 3.08, "rms_fermi_velocity_1e5_m_per_s": 3.59, "resistivity_times_mean_free_path_1e-16_ohm_m2": 20.5, "lowest_plasma_frequency_eV": 2.65, "highest_plasma_frequency_eV": 3.27, "resistivity_times_mean_free_path_along_best_axis_1e-16_ohm_m2": 18.3, "resistivity_times_mean_free_path_along_worst_axis_1e-16_ohm_m2": 26.7}, "ground_state": {"method": "r²SCAN", "program": "dft", "energy_above_hull_meV_per_atom": 2, "magnetic_order": "antiferromagnetic"}, "notes_on_the_results": {"notes": ["The plasma frequency is 3.27 eV in the ab plane and 2.65 along c, with a root mean square of 3.08. On their own k-mesh, these sums have 0.46 states per eV and atom at the Fermi level.", "The resistivity times λ is 18.3 × 10⁻¹⁶ Ω m² in the ab plane and 26.7 along c, with a harmonic mean of 20.5.", "The remaining notes are on the crystal's structure and ground state.", "Only some starts reach its moments, and DFT often gives such a metal moments that the real one lacks, so this one's may not be real."]}, "run_times": {"this_property": ["r²SCAN single point with band energies, 17 runs (24 atoms, 288 k-points, spin-polarised): from 41 s (bands at 36 k-points) to 5.8 min (bands at 160 k-points) on 16 vCPUs, summing to 43 min.", "BoltzTraP2, band interpolation and Boltzmann transport, 5 runs (24 atoms): from 6 s (16 bands, 36 irreducible k-points) to 17 s (18 bands, 1,117 irreducible k-points) on 4 vCPUs (AMD EPYC), summing to 43 s.", "Together these used 11 vCPU-hours."]}}